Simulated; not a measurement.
{"formula": "Ag2PoAt", "space_group": "P-1", "property": "orbital make-up of the electronic states", "method": {"name": "r²SCAN+rVV10, with Löwdin's projections of the states", "program": "our DFT code", "known_error": "In our tests on 61 crystals, our DFT code and VASP agreed within 0.05 eV on a centre and 1 point on a share nine times in ten, but another choice of orbitals often changes a share by 10 to 60% of itself, and typically moves a centre by 0.1 eV, or by 0.3 for an early metal's d and 0.7 for a metal's p."}, "notes": ["Our DFT code projects the states on free atoms' orbitals, made orthogonal by Löwdin's method, and our own script averages over energy, so counts and shares are approximate.", "A shell's centre is the mean energy of the middle 80% of its filled states, over all its element's atoms, and its marks are the means around their 10% and 90% points. Its count includes its share of the bonds, so a formally empty shell has one too.", "Energies are from the Fermi level, and states are counted down to −12 eV, or −17 for Po 6p and At 6p. A shell may have gaps between its marks, so its centre is a mean and needn't be a level. Weight in a distant band can pull a mark far out, and the centre too.", "Densities of states are of both spins, and are converged to about 5%, except beside narrow peaks and in dips. Those at the Fermi level are averaged over about 0.1 eV, so beside a steep edge they take in its tail.", "The rest of the states lies in shells that aren't named, such as most elements' outer s, or in no orbital, as between the atoms. Most metals' empty p shells aren't projected on, so their neighbours' counts and shares take in part of that weight.", "These states are calculated without spin–orbit coupling, which would split At 6p and Po 6p.", "The remaining notes are on the crystal's structure and ground state.", "Nearly all the compounds of At and Po from which the hull is built are copies of like elements' compounds, so a missing competing phase is likelier than usual.", "Spin–orbit coupling, left out unless a result names it, is strong in At. In our r²SCAN tests it raised four astatides' formation energies by 0.2 eV per At atom, lowered KAtF₄'s by as much, and narrowed the astatides' gaps by up to 0.9 eV."], "values": {"filled_shells": {"Ag 4d": {"electrons_per_atom": 9.9, "centre_eV": -4.35, "lower_mark_eV": -5.2, "upper_mark_eV": -3.1}, "Po 6p": {"electrons_per_atom": 4.4, "centre_eV": -3.07, "lower_mark_eV": -5.4, "upper_mark_eV": -0.8}, "At 6p": {"electrons_per_atom": 5.4, "centre_eV": -2.91, "lower_mark_eV": -5.1, "upper_mark_eV": -1.2}}, "states_at_the_fermi_level_per_eV_per_atom": 0.057, "mean_states_per_eV_per_atom_in_ranges_from_the_fermi_level": {"−1.5 to 0 eV": 0.45, "−0.3 to 0 eV": 0.095, "0 to 0.3 eV": 0.079, "0 to 1.5 eV": 0.17}, "shares_at_the_fermi_level_percent": {"Po 6p": 63, "Ag 4d": 13, "At 6p": 10, "the rest": 15}, "states_at_the_fermi_level_per_eV_per_atom_of_its_element": {"Ag 4d": 0.014, "Po 6p": 0.14, "At 6p": 0.022}}, "structure": {"cell": {"a": 4.536, "b": 6.853, "c": 8.351, "alpha": 83.72, "beta": 87.15, "gamma": 74.09}, "sites": [["Ag", "2i", 0.0156, 0.351, 0.2989], ["Ag", "2i", 0.1914, 0.9741, 0.1562], ["Po", "2i", 0.431, 0.7089, 0.9057], ["At", "2i", 0.2195, 0.2218, 0.631]], "relaxed_in": "r²SCAN+rVV10", "starting_structure": "a guess, made by putting other elements into another crystal's structure, with its cell estimated from like compounds, by learned potentials and a fit to DFT's volumes"}, "ground_state": {"method": "r²SCAN+rVV10", "program": "our DFT code", "energy_above_hull_meV_per_atom": 64, "magnetic_order": "none"}, "notes_on_the_results": {"notes": ["Within 1.5 eV of the Fermi level the density of states, per eV and atom and averaged over about 0.1 eV, is highest (1.04) at the lower end of that range. Within 1.5 eV of the Fermi level it is lowest (0.048) at −0.05 eV.", "The remaining notes are on the crystal's structure and ground state.", "Spin–orbit coupling takes the ground state's density of states at the Fermi level from 0.06 to 0.03 per eV per atom."]}, "run_times": {"this_property": ["Our DFT code, r²SCAN+rVV10 single point with density of states (8 atoms, 240 k-points, 1,200-point k-mesh for the density of states): 52 s on 16 vCPUs (AMD EPYC)."]}}